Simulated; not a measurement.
{"series": "Single impacts of H on bare Cu(111), along the normal, aimed at a point 0.1 Å from the highest Cu atom", "what_changes": "the impact's energy", "about": "These values are gathered from the members' own records, and the series may have further members that aren't given here. A pair of members is compared in the methods that have both. The methods disagree on it if two put it in opposite orders, each by more than any stated margin, and it's otherwise too close to tell if one is within that margin. Signs are counted likewise. A percentage is null where the mean size is within the margin. Agreement between methods doesn't show that they're right.", "quantities": [{"quantity": "the share of its energy that the projectile takes away, in %", "methods_and_checks": ["Each value is from one trajectory of a neutral atom into a slab at rest, by Born–Oppenheimer dynamics in VASP in the functional that is named. It hasn't been checked against measurements. The periodic cells are small, which can change what leaves and the damage. Such cells were tested against much larger ones with Ar, on a learned potential. Where either cell lost an atom off its top, both lost as many in about 70%. The counts of broken bonds differed by 28% of their mean. Bonds are judged by distance."], "members": [{"member": "5 eV", "note": "In r²SCAN: The H is reflected, and keeps 4.69 eV (93.8% of its energy). Nothing else leaves within 75 fs. No bond is left broken or new. The share leaves out the H's loss to the metal's electrons, which may well be the larger. Its own record lists a doubt.", "r²SCAN": 93.8}, {"member": "25 eV", "note": "In r²SCAN: The H is reflected, and keeps 23.61 eV (94.4% of its energy). Nothing else leaves within 82 fs. No bond is left broken or new. The share leaves out the H's loss to the metal's electrons, which may well be the larger. Its own record lists a doubt.", "r²SCAN": 94.4}]}, {"quantity": "the projectile's greatest depth beneath the host's highest atom, in Å", "methods_and_checks": ["Each value is from one trajectory of a neutral atom into a slab at rest, by Born–Oppenheimer dynamics in VASP in the functional that is named. It hasn't been checked against measurements."], "members": [{"member": "5 eV", "note": "Its own record lists a doubt.", "r²SCAN": -0.9}, {"member": "25 eV", "note": "Its own record lists a doubt.", "r²SCAN": -0.66}]}, {"quantity": "the greatest kinetic energy of any of the slab's atoms, in eV", "methods_and_checks": ["Each value is from one trajectory of a neutral atom into a slab at rest, by Born–Oppenheimer dynamics in VASP in the functional that is named. It hasn't been checked against measurements."], "members": [{"member": "5 eV", "note": "Its own record lists a doubt.", "r²SCAN": 0.35}, {"member": "25 eV", "note": "Its own record lists a doubt.", "r²SCAN": 1.52}]}, {"quantity": "the potential energy at the step with the greatest force on the projectile, in eV", "methods_and_checks": ["Single points in VASP on structures from one r²SCAN trajectory for each member, counted from the slab at rest and the projectile far away. All the methods share those structures, and what an impact leaves is partly chance, so their agreement doesn't make a jump between members a trend. No such energy has been checked against a measurement."], "members": [{"member": "5 eV", "note": "Its own record lists a doubt.", "r²SCAN": 4.73, "r²SCAN+rVV10": 4.7, "PBEsol": 4.66, "RPBE": 5.12}, {"member": "25 eV", "note": "Its own record lists a doubt.", "r²SCAN": 24.31, "r²SCAN+rVV10": 24.28, "PBEsol": 24.28, "RPBE": 24.82}], "agreement": {"margin": 0.2, "all methods": {"on_each_member's_sign": {"agree": 2, "disagree": 0}, "on_each_pair's_order": {"agree": 1, "disagree": 0}}, "r²SCAN+rVV10 against r²SCAN": {"on_each_member's_sign": {"agree": 2, "disagree": 0}, "on_each_pair's_order": {"agree": 1, "disagree": 0}, "mean_difference": -0.03, "mean_absolute_difference_as_percent_of_the_mean_size": 0.2, "mean_absolute_difference_in_changes_between_members_as_percent_of_their_mean_size": 0.0}, "PBEsol against r²SCAN": {"on_each_member's_sign": {"agree": 2, "disagree": 0}, "on_each_pair's_order": {"agree": 1, "disagree": 0}, "mean_difference": -0.05, "mean_absolute_difference_as_percent_of_the_mean_size": 0.3, "mean_absolute_difference_in_changes_between_members_as_percent_of_their_mean_size": 0.2}, "RPBE against r²SCAN": {"on_each_member's_sign": {"agree": 2, "disagree": 0}, "on_each_pair's_order": {"agree": 1, "disagree": 0}, "mean_difference": 0.45, "mean_absolute_difference_as_percent_of_the_mean_size": 3.1, "mean_absolute_difference_in_changes_between_members_as_percent_of_their_mean_size": 0.6}}}]}